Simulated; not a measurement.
{"formula": "Ag2ZnGeSe4", "space_group": "I-4", "property": "surface energy and band edges", "of": {"face": "(1 0 1)", "terminations": ["half a plane of Ag, with Se at 0.84 Å and Zn at 1.32 Å beneath it as cut", "half a plane of Ag, with Se at 0.71 Å beneath it as cut"]}, "method": {"name": "r²SCAN on a slab", "program": "dft"}, "notes": ["The cut leaves half of one plane on each side, and a face that ends in a whole plane can have very different values.", "The cut breaks 8.0 Ag–Se (2.63 to 2.67 Å) and 2.7 Zn–Se (2.45 Å) bonds per nm², for the two new faces together.", "The slab's two sides differ, so its energy and stress are their means, and any pair of numbers is in the order of the terminations.", "The slab is bare and stoichiometric. A learned potential (PET-OMat) chose its cut.", "The remaining notes are on the crystal's structure and ground state.", "r²SCAN puts Cu's and Ag's filled d levels too high, so such a compound's gap is typically 0.6 to 1.1 eV too narrow, and can close."], "caution": "Some of these results are doubtful; see the notes after them.", "structure": {"cell": {"a": 6.005, "c": 11.012}, "sites": [["Ag", "2a", 0, 0, 0], ["Ag", "2c", 0, 0.5, 0.25], ["Zn", "2b", 0, 0, 0.5], ["Ge", "2d", 0, 0.5, 0.75], ["Se", "8g", 0.2171, 0.2576, 0.6261]], "relaxed_in": "r²SCAN", "starting_structure": "a guess, made by putting other elements into another crystal's structure, and relaxing or resizing it with learned potentials", "slab": {"atoms": 64, "thickness_A": 21.1, "surface_cell": {"a": 6.95, "b": 10.98, "gamma": 99.3}}}, "values": {"mean_surface_energy_J_per_m2": null, "ionisation_energy_eV": null, "electron_affinity_eV": null}, "ground_state": {"method": "r²SCAN", "program": "dft", "energy_above_hull_meV_per_atom": 0, "magnetic_order": "none"}, "notes_on_the_results": {"notes": ["As cut, the slab seems to have an electric field inside, from a polar cut or from charge that passes between its sides, and it wasn't relaxed. Another termination of this face needn't have one. Such a field tilts a slab's levels, and makes its energy depend on its thickness. So its figures are unreliable, and none is given as a value."], "on_the_method": {"known_error": "None applies, since it gives no value."}}, "run_times": {"this_property": ["The learned potential PET-OMat, first guess at the structure, which DFT may not use (8 atoms): 11 s on 4 vCPUs (Intel Xeon).", "The learned potential PET-OMat, screening and relaxations of candidate slabs, 5 runs (at most 128 atoms): from 45 s (1 face) to 4.0 min (14 faces) on 16 vCPUs (Intel Xeon), summing to 7.4 min.", "r²SCAN single point, 28 runs: from 26 s (16 atoms, 99 k-points) to 8.6 min (96 atoms, 25 k-points, cell with vacuum) on 16 vCPUs (AMD EPYC), summing to 58 min.", "r²SCAN single point, 6 runs: from 26 s (8 atoms, 200 k-points) to 36 s (8 atoms, 175 k-points) on 4 vCPUs (AMD EPYC), summing to 3.2 min.", "r²SCAN relaxation in a fixed cell, 3 runs (cell with vacuum): from 77 s (32 atoms, 12 k-points, 7 steps) to 3.1 min (48 atoms, 12 k-points, 10 steps) on 16 vCPUs (AMD EPYC), summing to 5.9 min.", "r²SCAN single point with band energies (48 atoms, 20 k-points, bands at 20 k-points, cell with vacuum): 2.5 min on 16 vCPUs (AMD EPYC).", "r²SCAN single point with band energies, 2 runs (8 atoms, bands at 1 k-point): 9 s (75 k-points) and 10 s (5×5×5 k-mesh) on 4 vCPUs (AMD EPYC).", "HSE06 single point with band energies (8 atoms, 75 k-points, bands at 2 k-points): 37 s on 16 vCPUs (AMD EPYC).", "Together these used 20 vCPU-hours.", "These runs were for 9 cuts of its faces together."]}}